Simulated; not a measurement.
{"material": "R-3 BaSnF₆(10-10) on Fd-3m Si(100)", "family": "junctions of semiconductors and insulators", "design": {"substrate": "Si", "film": "BaSnF6", "fit": 1}, "method": "One abrupt interface between two stoichiometric slabs in vacuum, at 0 K, with the film strained to the substrate. Indices are on the axes of each space group's standard setting. Each crystal was relaxed beforehand in r²SCAN+rVV10 in VASP. The learned potential PET-MAD ranked its faces and endings, and with D3 chose the arrangement, and but for magnetic metals and some other magnets set the film's thinning and inner displacements and each slab's far face, which DFT holds as they are. r²SCAN+rVV10 in our DFT code (PAW, 480 eV, dipole correction) relaxed up to 6 Å on each side of the interface, and the same atoms of each slab alone, for up to three pairs of endings. The values are those of the pair with the highest work of separation less the cost of its two cuts, which is the potential's less what the bare slabs gain in DFT. Band edges are those of the unstrained bulk crystals in HSE06, plus any spin–orbit shift from r²SCAN in VASP, lined up by the atoms' potentials in each slab's middle, and followed to the interface along any field there.", "check_against_measurements": {"summary": "The valence offsets were compared with published measurements on 103 pairs, whatever face was measured, and the conduction offsets on 40, many of them derived from measured gaps. They were 0.91 and 0.93 eV off (root mean square). Half of the valence offsets were within 0.38 eV, but 19 missed by over 1 eV, and the worst by 3.9 eV. Sorted afterwards, those with a face that is said to be made neutral by a partly filled plane, or with a warning of a field, did no better than predicting no change, and those with a gap of over 6 eV were about 1.2 eV off. The work and the dipole are unchecked. About a fifth of the library was added after this comparison: most of its magnets, ordered alloys and semimetals, every crystal of over 24 atoms, and those with Pr, Nd or a noble gas.", "properties": {"valence offset": {"bar": "missed, with a mean error in a change of 0.92 eV, against a bar of 0.35 and 1.76 for predicting no change", "least_change_taken_as_resolved": "0.95 eV"}, "conduction offset": {"bar": "missed, with a mean error in a change of 0.70 eV, against a bar of 0.35 and 1.42 for predicting no change", "least_change_taken_as_resolved": "0.95 eV"}}}, "known_limit": "Our DFT code often warns that a k-mesh, which is shifted off Γ, lacks the crystal's symmetry. For 107 bulk crystals with that warning, the HSE06 gaps were within 0.1 eV of VASP's. Its effect on the slabs is untested.", "warnings": ["Nothing tests how far the two crystals would react in time, or whether this interface could be grown. Other faces, endings or oxygen contents can give very different values."], "caution": "Some of these results are doubtful; see the notes after them.", "substrate": {"formula": "Si", "space_group": "Fd-3m", "lattice_lengths_A": [5.431, 5.431, 5.431], "face": "(100)", "cells_in_the_ending": 1, "outer_planes_before_relaxing": "Si, Si at 1.4 Å, Si at 2.7 Å", "hse06_gap_eV": 1.12, "r2scan_rvv10_gap_without_spin_orbit_coupling_eV": 0.72, "spin_orbit_coupling_included": false, "bare_ionisation_energy_eV": 5.37, "bare_electron_affinity_eV": 4.25}, "film": {"formula": "BaSnF6", "space_group": "R-3", "lattice_lengths_A": [7.32, 7.32, 7.318], "face": "(10-10)", "cells_in_the_ending": 1, "outer_planes_before_relaxing": "F, F at 0.4 Å, F at 1.1 Å, BaSn at 1.5 Å (the cut goes through a plane of F₂, and leaves it partly filled, with F)", "on_the_relaxed_bare_face": "each element's outermost atom lies at a depth of 0.0 Å for F, 1.3 Å for Sn and 1.4 Å for Ba", "note": "The lattice lengths are the unstrained crystal's, and the bare levels the strained film's.", "hse06_gap_eV": 7.75, "r2scan_rvv10_gap_without_spin_orbit_coupling_eV": 6.27, "spin_orbit_coupling_included": true, "bare_ionisation_energy_eV": 10.99, "bare_electron_affinity_eV": 3.24}, "fit": "1 cell of BaSnF₆(10-10) on 4 of Si(100), with [1-210] along [011], in 59.0 Å² and 148 atoms; the film is strained by +5.0% and +4.9% in the plane and −1.8% along its normal", "values": {"valence_offset_eV": -6.61, "conduction_offset_eV": 0.03, "work_of_separation_J_per_m2": 0.46, "shortest_distance_across_A": 1.78, "interface_dipole_eV": -0.98, "alignment": "between types I and II, as the two conduction edges are nearly level"}, "standard_errors": {}, "definitions": {"valence_offset_eV": "The film's valence edge less the substrate's.", "conduction_offset_eV": "The film's conduction edge less the substrate's.", "work_of_separation_J_per_m2": "The energy to part the interface into two relaxed slabs, with the film still strained.", "shortest_distance_across_A": "The shortest distance between an atom of the substrate and one of the film.", "interface_dipole_eV": "How far joining raises the film's levels against the substrate's, from where a common vacuum level puts them."}, "search": ["the learned potential PET-MAD, with D3's dispersion, relaxed 32 placings, and has a work of separation of 0.63 J/m² for this one", "Si ends, before relaxing and in one cell of its face, in Si, Si at 1.4 Å, Si at 2.7 Å", "BaSnF₆ ends, before relaxing and in one cell of its face, in F, F at 0.4 Å, F at 1.1 Å, BaSn at 1.5 Å (the cut goes through a plane of F₂, and leaves it partly filled, with F)", "the far face of Si, away from the interface, is capped with hydrogen, which the count of atoms includes"], "other_endings": [], "bonding": "shortest distance across 1.78 Å (F–Si, the film's atom first); contacts within 1.17 times their covalent radii and 0.7 Å of both atoms' shortest: F–Si 1.7 per nm² at 1.78 Å, Ba–Si 1.7 per nm² at 3.39 Å", "structure": {"cell_A": [[7.681, 0.0, 0.0], [0.0, 7.681, 0.0], [0.0, 0.0, 57.6]], "symbols": "Si Si Si Si Si Si Si Si Si Si Si Si Si Si Si Si Si H H Si Si Si Si Si Si Si Si Si Si Si Si Si Si Si Si Si H H Si Si Si Si Si Si Si Si Si Si Si Si Si Si Si Si Si H H Si Si Si Si Si Si Si Si Si Si Si Si Si Si Si Si Si H H F F F Ba Sn F F F F F F Ba Sn F F F F F F Ba Sn F F F F F F Ba Sn F F F F F F Ba Sn F F F F F F Ba Sn F F F F F F Ba Sn F F F F F F Ba Sn F F F F F F Ba Sn F F F", "substrate_atoms": 76, "positions_from_the_learned_potential_A": [[1.92, 2.22, 8.26], [7.68, 1.9, 9.55], [0.0, 7.66, 10.91], [1.92, 0.0, 12.26], [1.92, 1.92, 13.62], [0.0, 1.92, 14.98], [0.0, 0.0, 16.33], [1.92, 0.0, 17.69], [1.92, 1.92, 19.05], [0.0, 1.92, 20.41], [0.0, 0.0, 21.76], [1.92, 0.0, 23.12], [1.92, 1.92, 24.48], [0.01, 1.92, 25.91], [7.66, 7.67, 27.32], [1.99, 7.58, 28.58], [2.85, 1.9, 29.39], [1.91, 3.69, 8.04], [1.92, 1.66, 6.89], [1.92, 6.06, 8.26], [7.68, 5.74, 9.55], [0.0, 3.82, 10.91], [1.92, 3.84, 12.26], [1.92, 5.76, 13.62], [0.0, 5.76, 14.98], [0.0, 3.84, 16.33], [1.92, 3.84, 17.69], [1.92, 5.76, 19.05], [0.0, 5.76, 20.41], [0.0, 3.84, 21.76], [1.92, 3.84, 23.12], [1.92, 5.76, 24.48], [7.68, 5.75, 25.91], [7.66, 3.83, 27.33], [2.0, 3.9, 28.58], [2.59, 5.74, 29.92], [1.91, 7.53, 8.04], [1.92, 5.5, 6.89], [5.76, 2.22, 8.26], [3.84, 1.9, 9.55], [3.84, 7.66, 10.91], [5.76, 0.0, 12.26], [5.76, 1.92, 13.62], [3.84, 1.92, 14.98], [3.84, 0.0, 16.33], [5.76, 0.0, 17.69], [5.76, 1.92, 19.05], [3.84, 1.92, 20.41], [3.84, 0.0, 21.76], [5.76, 0.0, 23.12], [5.76, 1.92, 24.48], [3.84, 1.93, 25.77], [3.83, 0.0, 27.08], [5.63, 0.05, 28.56], [5.12, 1.9, 30.0], [5.75, 3.69, 8.04], [5.76, 1.66, 6.89], [5.76, 6.06, 8.26], [3.84, 5.74, 9.55], [3.84, 3.82, 10.91], [5.76, 3.84, 12.26], [5.76, 5.76, 13.62], [3.84, 5.76, 14.98], [3.84, 3.84, 16.33], [5.76, 3.84, 17.69], [5.76, 5.76, 19.05], [3.84, 5.76, 20.41], [3.84, 3.84, 21.76], [5.76, 3.84, 23.12], [5.76, 5.76, 24.48], [3.83, 5.76, 25.77], [3.85, 3.84, 27.1], [5.65, 3.78, 28.61], [4.94, 5.77, 29.64], [5.75, 7.53, 8.04], [5.76, 5.5, 6.89], [7.03, 4.85, 50.71], [0.63, 2.05, 50.36], [5.82, 2.15, 49.74], [7.12, 7.39, 49.21], [7.29, 3.42, 49.37], [1.18, 4.54, 48.84], [3.12, 2.21, 48.64], [4.51, 7.22, 48.45], [6.04, 4.58, 48.31], [7.61, 2.22, 47.78], [1.85, 7.36, 47.98], [3.36, 4.51, 47.23], [3.39, 0.77, 47.34], [4.98, 1.79, 46.76], [6.83, 7.1, 46.64], [0.69, 4.66, 46.18], [2.28, 1.91, 46.16], [3.61, 7.07, 45.91], [5.72, 4.61, 45.57], [7.25, 2.03, 45.17], [7.2, 5.85, 45.13], [0.97, 7.14, 44.73], [2.94, 4.52, 44.58], [4.53, 2.1, 44.13], [6.02, 7.04, 44.08], [7.61, 4.62, 43.63], [1.89, 2.01, 43.47], [3.36, 7.12, 43.07], [3.36, 3.29, 43.07], [4.81, 4.58, 42.66], [6.78, 1.96, 42.51], [0.69, 7.22, 42.05], [2.18, 4.48, 42.01], [3.77, 2.06, 41.55], [5.73, 7.13, 41.4], [7.2, 4.56, 40.99], [7.2, 0.73, 40.99], [0.97, 2.02, 40.58], [2.94, 7.08, 40.43], [4.53, 4.66, 39.98], [6.02, 1.92, 39.93], [7.61, 7.18, 39.48], [1.89, 4.57, 39.33], [3.36, 2.0, 38.92], [3.36, 5.85, 38.92], [4.81, 7.14, 38.51], [6.78, 4.52, 38.36], [0.69, 2.1, 37.91], [2.18, 7.04, 37.86], [3.77, 4.62, 37.41], [5.69, 2.07, 37.19], [7.13, 7.11, 36.93], [7.21, 3.3, 36.87], [1.02, 4.51, 36.38], [3.04, 2.0, 35.97], [4.33, 7.1, 35.75], [6.08, 4.56, 35.82], [7.55, 2.1, 35.32], [1.54, 7.38, 35.13], [3.46, 4.51, 34.86], [3.23, 0.58, 34.58], [4.82, 1.6, 33.97], [6.61, 6.78, 33.91], [1.02, 4.74, 33.61], [2.18, 1.77, 33.37], [3.44, 6.79, 33.29], [5.87, 4.14, 33.23], [7.22, 1.7, 32.81], [7.2, 5.45, 32.58], [0.27, 7.02, 31.68], [5.57, 5.88, 31.25], [7.63, 4.04, 31.28]], "relaxed_positions_A": [[1.92, 2.22, 8.26], [7.68, 1.9, 9.55], [0.0, 7.66, 10.91], [1.92, 0.0, 12.26], [1.92, 1.92, 13.62], [0.0, 1.92, 14.98], [0.0, 0.0, 16.33], [1.92, 0.0, 17.69], [1.92, 1.92, 19.05], [0.0, 1.92, 20.41], [0.0, 0.0, 21.76], [1.92, 0.0, 23.12], [1.92, 1.92, 24.48], [0.01, 1.92, 25.92], [7.69, 7.67, 27.33], [2.01, 7.53, 28.64], [2.86, 1.89, 29.37], [1.91, 3.69, 8.04], [1.92, 1.66, 6.89], [1.92, 6.06, 8.26], [7.68, 5.74, 9.55], [0.0, 3.82, 10.91], [1.92, 3.84, 12.26], [1.92, 5.76, 13.62], [0.0, 5.76, 14.98], [0.0, 3.84, 16.33], [1.92, 3.84, 17.69], [1.92, 5.76, 19.05], [0.0, 5.76, 20.41], [0.0, 3.84, 21.76], [1.92, 3.84, 23.12], [1.92, 5.76, 24.48], [7.68, 5.75, 25.92], [7.69, 3.83, 27.34], [2.03, 3.92, 28.61], [2.59, 5.71, 30.08], [1.91, 7.53, 8.04], [1.92, 5.5, 6.89], [5.76, 2.22, 8.26], [3.84, 1.9, 9.55], [3.84, 7.66, 10.91], [5.76, 0.0, 12.26], [5.76, 1.92, 13.62], [3.84, 1.92, 14.98], [3.84, 0.0, 16.33], [5.76, 0.0, 17.69], [5.76, 1.92, 19.05], [3.84, 1.92, 20.41], [3.84, 0.0, 21.76], [5.76, 0.0, 23.12], [5.76, 1.92, 24.48], [3.84, 1.93, 25.78], [3.84, 0.01, 27.1], [5.66, 0.07, 28.57], [5.12, 1.91, 30.0], [5.75, 3.69, 8.04], [5.76, 1.66, 6.89], [5.76, 6.06, 8.26], [3.84, 5.74, 9.55], [3.84, 3.82, 10.91], [5.76, 3.84, 12.26], [5.76, 5.76, 13.62], [3.84, 5.76, 14.98], [3.84, 3.84, 16.33], [5.76, 3.84, 17.69], [5.76, 5.76, 19.05], [3.84, 5.76, 20.41], [3.84, 3.84, 21.76], [5.76, 3.84, 23.12], [5.76, 5.76, 24.48], [3.83, 5.76, 25.78], [3.87, 3.84, 27.11], [5.67, 3.78, 28.62], [4.94, 5.78, 29.63], [5.75, 7.53, 8.04], [5.76, 5.5, 6.89], [7.04, 4.85, 50.59], [0.63, 2.05, 50.23], [5.82, 2.14, 49.61], [7.12, 7.39, 49.08], [7.29, 3.42, 49.24], [1.18, 4.54, 48.72], [3.12, 2.2, 48.51], [4.51, 7.21, 48.32], [6.04, 4.58, 48.18], [7.61, 2.21, 47.65], [1.85, 7.35, 47.85], [3.36, 4.5, 47.1], [3.39, 0.76, 47.21], [4.99, 1.78, 46.63], [6.83, 7.1, 46.52], [0.69, 4.65, 46.05], [2.28, 1.91, 46.03], [3.61, 7.07, 45.78], [5.72, 4.61, 45.44], [7.25, 2.02, 45.04], [7.2, 5.85, 45.01], [0.97, 7.14, 44.6], [2.94, 4.51, 44.45], [4.53, 2.1, 44.0], [6.02, 7.03, 43.95], [7.61, 4.61, 43.5], [1.89, 2.0, 43.35], [3.36, 7.12, 42.94], [3.36, 3.28, 42.94], [4.81, 4.58, 42.53], [6.78, 1.95, 42.38], [0.69, 7.22, 41.93], [2.18, 4.47, 41.88], [3.77, 2.05, 41.43], [5.73, 7.12, 41.27], [7.2, 4.56, 40.87], [7.2, 0.72, 40.86], [0.97, 2.01, 40.46], [2.94, 7.07, 40.3], [4.53, 4.66, 39.85], [6.02, 1.91, 39.8], [7.61, 7.17, 39.35], [1.89, 4.56, 39.2], [3.36, 2.0, 38.79], [3.36, 5.84, 38.79], [4.81, 7.14, 38.38], [6.78, 4.51, 38.23], [0.69, 2.1, 37.78], [2.18, 7.03, 37.73], [3.77, 4.61, 37.28], [5.7, 2.08, 37.13], [7.12, 7.1, 36.67], [7.21, 3.3, 36.74], [1.03, 4.5, 36.29], [3.07, 2.01, 36.01], [4.38, 7.15, 35.7], [6.07, 4.58, 35.74], [7.53, 2.05, 35.23], [1.59, 7.43, 35.08], [3.51, 4.51, 34.61], [3.27, 0.66, 34.56], [4.85, 1.73, 34.01], [6.67, 6.82, 33.87], [1.02, 4.81, 33.6], [2.22, 1.92, 33.43], [3.51, 6.9, 33.25], [5.94, 4.23, 33.2], [7.22, 1.79, 32.66], [7.26, 5.53, 32.47], [0.29, 7.16, 31.67], [5.6, 5.96, 31.28], [7.65, 4.05, 31.24]], "largest_force_eV_per_A": 0.072}, "notes_on_the_results": {"warnings": ["In the slab of BaSnF₆, the elements' potentials have shifted from the bulk's by amounts that differ by 0.60 eV, and their mean places its edges.", "BaSnF₆'s bare levels, and so the dipole, are those of its partly filled plane, and may be far from a real surface's. So may the line-up, where the crystals hardly bond."]}, "run_times": ["structure search with the learned potential PET-MAD and D3 (148 atoms): 309 s on 16 vCPUs (AMD EPYC).", "r²SCAN+rVV10 potentials and edges of a bulk crystal in our DFT code, 2 runs (2 to 8 atoms): 5 to 6 s each on 16 vCPUs (AMD EPYC, Intel Xeon).", "HSE06 band edges of a bulk crystal in our DFT code, 2 runs (2 to 8 atoms): 6 to 8 s each on 16 vCPUs (AMD EPYC, Intel Xeon).", "r²SCAN+rVV10 relaxation of a slab in our DFT code, 3 runs (72 to 148 atoms): 38 to 256 s each on 16 vCPUs (AMD EPYC).", "r²SCAN+rVV10 single point of a slab in our DFT code, 3 runs (72 to 148 atoms): 29 to 189 s each on 16 vCPUs (AMD EPYC)."]}